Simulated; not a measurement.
{"formula": "Gd2CI2", "space_group": "P-3m1", "property": "magnetic ground state among collinear orders", "method": {"name": "r²SCAN+rVV10", "program": "dft", "known_error": "On compounds whose moments are Gd's in our tests, it told rightly whether a magnet has a net moment or is an antiferromagnet in 74 of 88, and gave a net moment to 14 of the 68 antiferromagnets. Its competing phases and elements may have used any of our builds. Put on one zero, their energies agreed within 0.13 meV per atom in nine of ten, but about one magnetic run in fifty ended in another state."}, "notes": ["The moments are spins alone, and a site's is that within a sphere whose radius is about 0.4 of its atom's shortest bond.", "The values with spin–orbit coupling rest on a further run, with no atom moved and the spins started along c. All the others leave it out.", "With spin–orbit coupling a gap in r²SCAN+rVV10 is usually too narrow, so it needn't be nearer the real one than the gap without."], "caution": "Some of these results are doubtful; see the notes after them.", "structure": {"cell": {"a": 3.896, "c": 10.536}, "sites": [["Gd", "2d", "1/3", "2/3", 0.1266], ["C", "1a", 0, 0, 0], ["I", "2d", "1/3", "2/3", 0.6672]], "relaxed_in": "r²SCAN+rVV10", "starting_structure": "a guess, made by putting other elements into a known structure and scaling its cell"}, "values": {"magnetic_order": "antiferromagnetic", "kind_of_order_is_decided_in_this_method": false, "net_moment_μB_per_formula_unit": 0.0, "site_moments_μB": {"Gd": [6.98, -6.98]}, "with_spin_orbit": {"sizes_of_spin_moments_μB": {"Gd": 6.95}}, "without_it_on_the_same_k_points": {"sizes_of_spin_moments_μB": {"Gd": 6.98}}, "list_of_orders": [{"order": "the ground state's order (spins opposed in 1/3 of the Gd–Gd pairs at 3.49 Å and 2/3 at 8.18 Å)", "energy_meV_per_magnetic_atom": -0.6}, {"order": "spins opposed in 1/3 of the Gd–Gd pairs at 3.49 Å and 1/3 at 8.18 Å", "energy_meV_per_magnetic_atom": -0.6}, {"order": "spins opposed in none of the Gd–Gd pairs at 3.49 Å and all at 8.18 Å", "energy_meV_per_magnetic_atom": -0.1}, {"order": "parallel spins", "energy_meV_per_magnetic_atom": 0}, {"order": "spins opposed in all of the Gd–Gd pairs at 3.49 Å and none at 8.18 Å", "energy_meV_per_magnetic_atom": 3.5}]}, "ground_state": {"method": "r²SCAN+rVV10", "program": "dft", "energy_above_hull_meV_per_atom": 52}, "notes_on_the_results": {"notes": ["By their coarse meshes of k-points, the list's energies can be several meV off.", "The magnetic order is undecided, since the lowest states are too close to rank with confidence. One of them has a net moment of 14.0 μB per formula unit, and the values are for another. Spins are opposed in 1/3 of the Gd–Gd pairs at 3.49 Å and in 2/3 at 3.90 Å. The spins form alternating (101) layers, 3.2 Å apart.", "This is the lowest state found from nine collinear starts. The list's distances and energies, per Gd, are from rougher runs with fewer k-points, on the structure relaxed from parallel spins. With the two compared states relaxed and with the full k-points, this state lies 0.7 meV per Gd below parallel spins. The gap depends on the order: in r²SCAN+rVV10 and on the same k-points, another state, with a net moment of 14.0 μB per formula unit, has a gap that is 0.53 eV narrower. The list leaves out further states, from +3.2 up.", "At its size, the gap in r²SCAN+rVV10 is typically 20 to 40% too narrow, by our tests, and can be under half the real one."]}}